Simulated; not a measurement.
{"material": "I4/mmm VNi₃(112) on I4₁/amd TbPO₄(110)", "family": "metals on semiconductors and insulators", "design": {"substrate": "TbPO4", "film": "VNi3", "fit": 1}, "method": "One abrupt interface between two stoichiometric slabs in vacuum, at 0 K, with the film strained to the substrate. Indices are on the axes of each space group's standard setting. Each crystal was relaxed beforehand in r²SCAN+rVV10 in VASP. The learned potential PET-MAD ranked its faces and endings, and with D3 chose the arrangement, and but for magnetic metals and some other magnets set the film's thinning and inner displacements and each slab's far face, which DFT holds as they are. r²SCAN+rVV10 in our DFT code (PAW, 480 eV, dipole correction) relaxed up to 6 Å on each side of the interface, and the same atoms of each slab alone, for up to three pairs of endings. The values are those of the pair with the highest work of separation less the cost of its two cuts, which is the potential's less what the bare slabs gain in DFT. Band edges are those of the unstrained bulk crystals in HSE06, plus any spin–orbit shift from r²SCAN in VASP, lined up by the atoms' potentials in each slab's middle, and followed to the interface along any field there.", "check_against_measurements": {"summary": "The barriers were compared with published measurements on 249 pairs, whatever face was measured and with a pair's two barriers related by its measured gap, and were 0.45 eV off for electrons and 0.53 for holes (root mean square), with the largest misses on wide gaps. Their differences between two substrates under one metal beat predicting none, though for electrons only narrowly without the gaps of over 5 eV, but those between two metals on one substrate didn't: they were 0.44 eV off against 0.38, though 70% of those measured at 0.2 eV or more had the right sign. The works were compared with those of 62 pairs, mostly from liquid drops on ceramics or glass and then raised by 28% (the median by which the solid metals' calculated surface energies exceed their liquids' measured surface tensions), and were 0.76 J/m² too high on average, most of all on nitrides, SiC and diamond, and their differences were worse than predicting none (1.04 against 0.54 J/m²). The dipole is unchecked. Where two metals' barriers were calculated to differ by 0.65 eV or more, the measured difference was typically a third of that, so a ranking of metals is the calculation's, and may not hold in real contacts. The 25 electron barriers that were calculated at 0.6 eV or less, with 1.5 eV or more for holes, were 0.5 eV too low on average. About a fifth of the library was added after this comparison: most of its magnets, ordered alloys and semimetals, every crystal of over 24 atoms, and those with Pr, Nd or a noble gas. Eleven electron barriers with those metals, seven of them Cr's, were then 0.77 eV off, or 0.43 without Cr on BN, which was 2.2 eV too low. Three more were stopped unfinished.", "properties": {"electron barrier": {"bar": "missed, with an error in a change of substrate of 0.63 eV, against a bar of 0.40 and 1.31 for predicting no change", "least_change_taken_as_resolved": "0.65 eV"}, "hole barrier": {"bar": "missed, with an error in a change of substrate of 0.80 eV, against a bar of 0.40 and 1.71 for predicting no change", "least_change_taken_as_resolved": "0.8 eV"}}, "failed": {"a barrier's change between two metals on one substrate": "an error of 0.44 eV, against a bar of 0.40 and 0.38 for predicting no change", "work of separation": "an error in a change of 1.04 J/m², against a bar of 0.45 and 0.54 for predicting no change"}}, "known_limit": "Against measurements of liquid metals on crystals with a gap, this method's works of separation did worse than predicting no change. They are those of ideal, clean faces, and can be many times the measured ones, above all on diamond, SiC and nitrides. Where our DFT code holds a lanthanide's 4f shell in the core, it uses pslibrary's PAW files with an added f projector. That projector was set by agreement with VASP, so a repeat in VASP isn't wholly independent.", "warnings": ["The 4f electrons of Tb are held in the core, as for a trivalent atom, by pslibrary's PAW files with an added f projector that was set by agreement with VASP.", "Nothing tests how far the two crystals would react in time, or whether this interface could be grown. Other faces, endings or oxygen contents can give very different values."], "substrate": {"formula": "TbPO4", "space_group": "I4_1/amd", "lattice_lengths_A": [6.882, 6.882, 6.04], "face": "(110)", "cells_in_the_ending": 1, "outer_planes_before_relaxing": "O₂, TbP at 0.9 Å, O₂ at 1.7 Å, O₂ at 2.4 Å", "on_the_relaxed_bare_face": "each element's outermost atom lies at a depth of 0.0 Å for O, 0.8 Å for P and 1.0 Å for Tb", "hse06_gap_eV": 7.91, "r2scan_rvv10_gap_without_spin_orbit_coupling_eV": 6.7, "spin_orbit_coupling_included": true, "bare_ionisation_energy_eV": 8.93, "bare_electron_affinity_eV": 1.02}, "film": {"formula": "VNi3", "space_group": "I4/mmm", "lattice_lengths_A": [3.484, 3.484, 7.109], "face": "(112)", "cells_in_the_ending": 1, "outer_planes_before_relaxing": "VNi₃, VNi₃ at 2.0 Å", "on_the_relaxed_bare_face": "each element's outermost atom lies at a depth of 0.0 Å for Ni and 0.1 Å for V", "note": "The lattice lengths are the unstrained crystal's, and the bare levels the strained film's.", "bare_work_function_eV": 5.1}, "fit": "4 cells of VNi₃(112) on 3 of TbPO₄(110), with [1-10] along [1-10], in 88.2 Å² and 240 atoms; the film is strained by +4.7% and −1.2% in the plane and −0.9% along its normal", "values": {"electron_barrier_eV": 3.11, "hole_barrier_eV": 4.8, "work_of_separation_J_per_m2": 1.1, "shortest_distance_across_A": 2.03, "interface_dipole_eV": 0.97}, "standard_errors": {}, "definitions": {"electron_barrier_eV": "The substrate's conduction edge less the Fermi level.", "hole_barrier_eV": "The Fermi level less the substrate's valence edge.", "work_of_separation_J_per_m2": "The energy to part the interface into two relaxed slabs, with the film still strained.", "shortest_distance_across_A": "The shortest distance between an atom of the substrate and one of the film.", "interface_dipole_eV": "How far joining raises the film's levels against the substrate's, from where a common vacuum level puts them."}, "search": ["the learned potential PET-MAD, with D3's dispersion, relaxed 32 placings, and has a work of separation of 1.16 J/m² for this one", "TbPO₄ ends, before relaxing and in one cell of its face, in O₂, TbP at 0.9 Å, O₂ at 1.7 Å, O₂ at 2.4 Å", "VNi₃ ends, before relaxing and in one cell of its face, in VNi₃, VNi₃ at 2.0 Å", "the potential has no spin, and was given Y in place of Tb"], "other_endings": [], "bonding": "shortest distance across 2.03 Å (V–O, the film's atom first); contacts within 1.17 times their covalent radii and 0.7 Å of both atoms' shortest: V–O 4.5 per nm² at 2.03–2.44 Å, Ni–O 2.3 per nm² at 2.06–2.12 Å, Ni–Tb 6.8 per nm² at 3.03–3.71 Å, V–Tb 1.1 per nm² at 3.08 Å", "structure": {"cell_A": [[-8.27, 5.132, 0.0], [-0.642, -10.264, 0.0], [0.0, 0.0, 44.8]], "symbols": "O O Tb P O O O O Tb P O O O O Tb P O O O O Tb P O O O O Tb P O O O O Tb P O O O O Tb P O O O O Tb P O O O O Tb P O O O O Tb P O O O O Tb P O O O O Tb P O O O O Tb P O O O O Tb P O O O O Tb P O O O O Tb P O O O O Tb P O O O O Tb P O O O O Tb P O O O O Tb P O O O O Tb P O O O O Tb P O O O O Tb P O O O O Tb P O O V Ni Ni Ni V Ni Ni Ni V Ni Ni Ni V Ni Ni Ni V Ni Ni Ni V Ni Ni Ni V Ni Ni Ni V Ni Ni Ni V Ni Ni Ni V Ni Ni Ni V Ni Ni Ni V Ni Ni Ni V Ni Ni Ni V Ni Ni Ni V Ni Ni Ni V Ni Ni Ni V Ni Ni Ni V Ni Ni Ni V Ni Ni Ni V Ni Ni Ni V Ni Ni Ni V Ni Ni Ni V Ni Ni Ni V Ni Ni Ni", "substrate_atoms": 144, "positions_from_the_learned_potential_A": [[-6.94, 1.26, 7.07], [-4.5, -1.27, 7.06], [-0.32, -5.13, 8.07], [-4.46, -2.57, 7.87], [-8.28, 2.29, 8.76], [-3.19, -2.29, 8.77], [-1.94, -4.78, 9.57], [-1.25, -0.35, 9.58], [-1.59, -2.57, 10.39], [-3.19, -5.13, 10.42], [-3.39, -3.87, 11.26], [-8.06, 3.87, 11.26], [-2.65, -1.26, 11.97], [-0.53, -3.87, 11.97], [-4.46, -2.57, 12.83], [-0.32, -5.13, 12.83], [-4.09, -0.36, 13.68], [-7.36, 0.36, 13.68], [-0.36, -2.2, 14.41], [-2.82, -2.93, 14.41], [-3.18, -5.13, 15.26], [-1.59, -2.57, 15.26], [-1.81, -1.3, 16.11], [-1.37, -3.83, 16.11], [-6.78, 1.3, 16.84], [-4.68, -1.3, 16.84], [-0.32, -5.13, 17.69], [-4.46, -2.57, 17.69], [-8.23, 2.2, 18.55], [-3.23, -2.2, 18.55], [-1.96, -4.77, 19.27], [-1.23, -0.36, 19.27], [-1.59, -2.57, 20.13], [-3.18, -5.13, 20.13], [-3.4, -3.87, 20.99], [-8.06, 3.88, 21.0], [-2.64, -1.26, 21.69], [-0.53, -3.87, 21.77], [-4.48, -2.58, 22.5], [-8.57, 0.0, 22.63], [-4.09, -0.39, 23.36], [-7.34, 0.37, 23.48], [-0.39, -2.18, 24.13], [-2.87, -2.96, 24.04], [-3.2, -5.13, 25.03], [-1.69, -2.46, 24.9], [-1.97, -1.14, 25.63], [-1.54, -3.66, 25.88], [-1.86, -9.01, 7.07], [-7.04, 3.86, 7.06], [-2.87, -0.0, 8.07], [-7.0, 2.56, 7.87], [-3.19, -7.98, 8.76], [-5.73, 2.85, 8.77], [-4.49, 0.35, 9.57], [-4.43, -5.48, 9.58], [-4.78, -7.7, 10.39], [-5.73, 0.0, 10.42], [-5.93, 1.27, 11.26], [-2.98, -6.4, 11.26], [-5.84, -6.4, 11.97], [-3.07, 1.26, 11.97], [-7.0, 2.57, 12.83], [-2.86, 0.0, 12.83], [-7.28, -5.49, 13.68], [-1.64, 0.36, 13.68], [-3.55, -7.34, 14.41], [-5.36, 2.2, 14.41], [-5.73, 0.0, 15.26], [-4.13, 2.57, 15.26], [-5.0, -6.44, 16.11], [-3.91, 1.3, 16.11], [-1.69, -8.96, 16.84], [-7.22, 3.83, 16.84], [-2.86, 0.0, 17.69], [-7.0, 2.57, 17.69], [-3.14, -8.06, 18.55], [-5.77, 2.93, 18.55], [-4.5, 0.36, 19.27], [-4.41, -5.49, 19.27], [-4.13, 2.57, 20.13], [-5.73, 0.0, 20.13], [-5.94, 1.25, 21.0], [-2.97, -6.39, 21.0], [-5.84, -6.4, 21.76], [-3.09, 1.27, 21.69], [-7.0, 2.56, 22.54], [-2.86, 0.0, 22.52], [-7.3, -5.51, 23.48], [-1.63, 0.39, 23.36], [-3.5, -7.31, 24.07], [-5.33, 2.17, 24.13], [-5.63, -0.03, 24.95], [-4.04, 2.45, 24.91], [-4.88, -6.62, 25.89], [-3.75, 1.14, 25.65], [-4.4, -3.87, 7.07], [-1.96, -6.4, 7.06], [-6.05, -5.13, 8.07], [-1.91, -7.7, 7.87], [-5.73, -2.85, 8.76], [-0.64, -7.42, 8.77], [-7.67, -4.78, 9.57], [-6.97, -0.35, 9.58], [-7.32, -2.57, 10.39], [-0.64, -10.26, 10.42], [-0.85, -9.0, 11.26], [-5.52, -1.27, 11.26], [-8.38, -1.26, 11.97], [-6.26, -3.87, 11.97], [-1.91, -7.7, 12.83], [-6.05, -5.13, 12.83], [-1.55, -5.49, 13.68], [-4.82, -4.77, 13.68], [-6.09, -2.2, 14.41], [-8.55, -2.93, 14.41], [-0.0, 0.0, 15.26], [-7.32, -2.57, 15.26], [-7.54, -1.3, 16.11], [-7.1, -3.83, 16.11], [-4.24, -3.83, 16.84], [-2.13, -6.44, 16.84], [-6.05, -5.13, 17.69], [-1.91, -7.7, 17.69], [-5.68, -2.93, 18.55], [-0.69, -7.34, 18.55], [-7.68, -4.77, 19.27], [-6.95, -0.36, 19.27], [-7.32, -2.57, 20.13], [0.0, 0.0, 20.13], [-0.85, -9.0, 20.99], [-5.52, -1.27, 20.99], [-8.35, -1.26, 21.77], [-6.29, -3.88, 21.77], [-1.89, -7.68, 22.51], [-6.07, -5.14, 22.62], [-1.52, -5.49, 23.5], [-4.85, -4.77, 23.49], [-6.06, -2.26, 24.23], [-8.57, -2.86, 24.24], [-0.08, 0.02, 24.95], [-7.31, -2.56, 25.08], [-7.39, -1.29, 25.99], [-7.21, -3.83, 25.97], [-0.94, -6.12, 37.63], [-7.14, -2.27, 37.74], [-1.07, -8.68, 37.7], [-3.17, -7.37, 37.7], [-7.88, -3.47, 35.79], [-1.7, -7.34, 35.74], [-1.53, -4.78, 35.73], [-7.74, -0.92, 35.73], [-8.34, 0.42, 33.72], [-6.26, -0.85, 33.75], [-8.49, -2.14, 33.75], [-2.29, -5.99, 33.75], [-7.01, -2.05, 31.79], [-0.82, -5.92, 31.76], [-3.04, -7.21, 31.75], [-0.98, -8.49, 31.74], [-1.59, -7.19, 29.71], [-7.76, -3.26, 29.78], [-7.61, -0.7, 29.81], [-1.42, -4.56, 29.78], [-6.2, -0.71, 27.87], [-8.2, 0.72, 27.83], [-2.18, -5.82, 27.83], [-8.4, -1.86, 27.85], [-5.07, -3.56, 37.63], [-3.0, -4.83, 37.74], [-5.21, -6.11, 37.7], [-7.31, -4.81, 37.7], [-3.75, -6.03, 35.79], [-5.83, -4.77, 35.74], [-5.66, -2.21, 35.73], [-3.61, -3.49, 35.73], [-4.2, -2.15, 33.72], [-2.12, -3.42, 33.75], [-4.35, -4.71, 33.75], [-6.43, -3.43, 33.75], [-2.87, -4.61, 31.79], [-4.95, -3.35, 31.77], [-7.17, -4.62, 31.77], [-5.1, -5.91, 31.77], [-5.71, -4.6, 29.76], [-3.64, -5.84, 29.8], [-3.46, -3.25, 29.8], [-5.55, -2.01, 29.77], [-2.05, -3.29, 27.8], [-4.12, -1.94, 27.73], [-6.27, -3.28, 27.82], [-4.18, -4.46, 27.85], [-2.69, 0.29, 37.63], [-0.61, -0.98, 37.74], [-2.82, -2.26, 37.7], [-4.92, -0.96, 37.7], [-1.36, -2.18, 35.79], [-3.44, -0.92, 35.74], [-3.27, 1.64, 35.73], [-1.22, 0.36, 35.73], [-2.45, -8.56, 33.72], [-8.65, -4.7, 33.75], [-1.97, -0.86, 33.75], [-4.04, 0.42, 33.75], [-0.49, -0.78, 31.77], [-2.56, 0.49, 31.73], [-4.77, -0.78, 31.73], [-2.7, -2.04, 31.75], [-3.31, -0.72, 29.62], [-1.25, -2.0, 29.7], [-1.09, 0.52, 29.72], [-3.15, 1.84, 29.71], [-8.44, -4.43, 27.87], [-2.27, -8.36, 27.73], [-3.96, 0.65, 27.66], [-1.81, -0.67, 27.64], [-6.82, 2.86, 37.63], [-4.75, 1.58, 37.74], [-6.95, 0.3, 37.7], [-0.78, -3.52, 37.7], [-5.49, 0.38, 35.79], [-7.58, 1.64, 35.74], [-7.41, 4.2, 35.73], [-5.35, 2.93, 35.73], [-6.59, -6.0, 33.72], [-4.51, -7.27, 33.75], [-6.1, 1.71, 33.75], [-8.17, 2.99, 33.75], [-4.61, 1.78, 31.77], [-6.68, 3.07, 31.77], [-0.64, -3.34, 31.75], [-6.84, 0.52, 31.75], [-7.44, 1.86, 29.74], [-5.34, 0.56, 29.72], [-5.19, 3.11, 29.78], [-7.28, 4.43, 29.81], [-4.32, -6.95, 27.8], [-6.44, -5.84, 27.83], [-7.96, 3.28, 27.81], [-6.06, 1.87, 27.81]], "relaxed_positions_A": [[-6.94, 1.26, 7.07], [-4.5, -1.27, 7.06], [-0.32, -5.13, 8.07], [-4.46, -2.57, 7.87], [-8.28, 2.29, 8.76], [-3.19, -2.29, 8.77], [-1.94, -4.78, 9.57], [-1.25, -0.35, 9.58], [-1.59, -2.57, 10.39], [-3.19, -5.13, 10.42], [-3.39, -3.87, 11.26], [-8.06, 3.87, 11.26], [-2.65, -1.26, 11.97], [-0.53, -3.87, 11.97], [-4.46, -2.57, 12.83], [-0.32, -5.13, 12.83], [-4.09, -0.36, 13.68], [-7.36, 0.36, 13.68], [-0.36, -2.2, 14.41], [-2.82, -2.93, 14.41], [-3.18, -5.13, 15.26], [-1.59, -2.57, 15.26], [-1.81, -1.3, 16.11], [-1.37, -3.83, 16.11], [-6.78, 1.3, 16.84], [-4.68, -1.3, 16.84], [-0.32, -5.13, 17.69], [-4.46, -2.57, 17.69], [-8.23, 2.2, 18.55], [-3.23, -2.2, 18.55], [-1.96, -4.77, 19.27], [-1.23, -0.36, 19.27], [-1.59, -2.57, 20.13], [-3.18, -5.13, 20.13], [-3.41, -3.87, 20.98], [-8.05, 3.87, 20.98], [-2.63, -1.26, 21.68], [-0.54, -3.87, 21.75], [-4.48, -2.58, 22.55], [-8.58, 0.01, 22.62], [-4.09, -0.38, 23.36], [-7.34, 0.37, 23.46], [-0.38, -2.19, 24.15], [-2.85, -2.95, 24.07], [-3.21, -5.13, 25.1], [-1.68, -2.47, 24.94], [-1.94, -1.15, 25.67], [-1.53, -3.66, 25.91], [-1.86, -9.01, 7.07], [-7.04, 3.86, 7.06], [-2.87, -0.0, 8.07], [-7.0, 2.56, 7.87], [-3.19, -7.98, 8.76], [-5.73, 2.85, 8.77], [-4.49, 0.35, 9.57], [-4.43, -5.48, 9.58], [-4.78, -7.7, 10.39], [-5.73, 0.0, 10.42], [-5.93, 1.27, 11.26], [-2.98, -6.4, 11.26], [-5.84, -6.4, 11.97], [-3.07, 1.26, 11.97], [-7.0, 2.57, 12.83], [-2.86, 0.0, 12.83], [-7.28, -5.49, 13.68], [-1.64, 0.36, 13.68], [-3.55, -7.34, 14.41], [-5.36, 2.2, 14.41], [-5.73, 0.0, 15.26], [-4.13, 2.57, 15.26], [-5.0, -6.44, 16.11], [-3.91, 1.3, 16.11], [-1.69, -8.96, 16.84], [-7.22, 3.83, 16.84], [-2.86, 0.0, 17.69], [-7.0, 2.57, 17.69], [-3.14, -8.06, 18.55], [-5.77, 2.93, 18.55], [-4.5, 0.36, 19.27], [-4.41, -5.49, 19.27], [-4.13, 2.57, 20.13], [-5.73, 0.0, 20.13], [-5.95, 1.26, 20.98], [-2.96, -6.39, 20.98], [-5.83, -6.4, 21.74], [-3.09, 1.27, 21.68], [-7.0, 2.56, 22.58], [-2.86, 0.0, 22.53], [-7.3, -5.5, 23.45], [-1.63, 0.39, 23.37], [-3.52, -7.3, 24.07], [-5.34, 2.17, 24.14], [-5.64, -0.02, 25.0], [-4.05, 2.46, 24.93], [-4.89, -6.63, 25.92], [-3.75, 1.15, 25.67], [-4.4, -3.87, 7.07], [-1.96, -6.4, 7.06], [-6.05, -5.13, 8.07], [-1.91, -7.7, 7.87], [-5.73, -2.85, 8.76], [-0.64, -7.42, 8.77], [-7.67, -4.78, 9.57], [-6.97, -0.35, 9.58], [-7.32, -2.57, 10.39], [-0.64, -10.26, 10.42], [-0.85, -9.0, 11.26], [-5.52, -1.27, 11.26], [-8.38, -1.26, 11.97], [-6.26, -3.87, 11.97], [-1.91, -7.7, 12.83], [-6.05, -5.13, 12.83], [-1.55, -5.49, 13.68], [-4.82, -4.77, 13.68], [-6.09, -2.2, 14.41], [-8.55, -2.93, 14.41], [0.0, 0.0, 15.26], [-7.32, -2.57, 15.26], [-7.54, -1.3, 16.11], [-7.1, -3.83, 16.11], [-4.24, -3.83, 16.84], [-2.13, -6.44, 16.84], [-6.05, -5.13, 17.69], [-1.91, -7.7, 17.69], [-5.68, -2.93, 18.55], [-0.69, -7.34, 18.55], [-7.68, -4.77, 19.27], [-6.95, -0.36, 19.27], [-7.32, -2.57, 20.13], [0.0, 0.0, 20.13], [-0.86, -8.99, 20.97], [-5.51, -1.27, 20.97], [-8.36, -1.25, 21.75], [-6.29, -3.88, 21.74], [-1.89, -7.67, 22.56], [-6.06, -5.14, 22.61], [-1.54, -5.48, 23.48], [-4.85, -4.77, 23.48], [-6.07, -2.23, 24.21], [-8.57, -2.85, 24.23], [-0.06, 0.02, 24.99], [-7.31, -2.56, 25.08], [-7.38, -1.3, 25.99], [-7.18, -3.84, 25.93], [-0.94, -6.13, 37.68], [-7.13, -2.27, 37.78], [-1.07, -8.68, 37.75], [-3.17, -7.38, 37.75], [-7.88, -3.47, 35.83], [-1.69, -7.35, 35.79], [-1.53, -4.78, 35.78], [-7.74, -0.93, 35.78], [-8.33, 0.41, 33.77], [-6.26, -0.86, 33.79], [-8.49, -2.15, 33.79], [-2.29, -6.0, 33.79], [-7.01, -2.06, 31.83], [-0.84, -5.95, 31.79], [-3.05, -7.23, 31.79], [-0.99, -8.52, 31.78], [-1.6, -7.22, 29.73], [-7.75, -3.26, 29.82], [-7.62, -0.72, 29.83], [-1.42, -4.57, 29.79], [-6.22, -0.75, 27.94], [-8.18, 0.74, 27.84], [-2.21, -5.86, 27.86], [-8.43, -1.89, 27.88], [-5.07, -3.56, 37.68], [-3.0, -4.84, 37.78], [-5.2, -6.12, 37.75], [-7.3, -4.81, 37.75], [-3.74, -6.04, 35.83], [-5.83, -4.78, 35.79], [-5.66, -2.22, 35.78], [-3.6, -3.49, 35.78], [-4.2, -2.16, 33.77], [-2.12, -3.42, 33.79], [-4.35, -4.72, 33.79], [-6.42, -3.43, 33.79], [-2.86, -4.62, 31.83], [-4.95, -3.37, 31.81], [-7.17, -4.64, 31.81], [-5.11, -5.93, 31.81], [-5.72, -4.63, 29.79], [-3.64, -5.85, 29.86], [-3.47, -3.27, 29.85], [-5.55, -2.02, 29.82], [-2.07, -3.32, 27.85], [-4.11, -1.95, 27.77], [-6.25, -3.29, 27.88], [-4.17, -4.49, 27.89], [-2.68, 0.29, 37.68], [-0.61, -0.99, 37.78], [-2.81, -2.27, 37.75], [-4.92, -0.96, 37.75], [-1.36, -2.19, 35.83], [-3.44, -0.93, 35.79], [-3.27, 1.63, 35.78], [-1.21, 0.35, 35.78], [-2.45, -8.57, 33.77], [-8.64, -4.71, 33.79], [-1.96, -0.87, 33.79], [-4.03, 0.42, 33.79], [-0.5, -0.8, 31.8], [-2.57, 0.48, 31.77], [-4.77, -0.79, 31.78], [-2.71, -2.06, 31.79], [-3.32, -0.75, 29.67], [-1.25, -2.02, 29.72], [-1.11, 0.51, 29.73], [-3.15, 1.84, 29.73], [-8.43, -4.45, 27.95], [-2.28, -8.38, 27.74], [-3.95, 0.59, 27.71], [-1.83, -0.72, 27.68], [-6.82, 2.85, 37.68], [-4.75, 1.58, 37.78], [-6.95, 0.3, 37.75], [-0.78, -3.53, 37.75], [-5.49, 0.38, 35.83], [-7.57, 1.63, 35.79], [-7.41, 4.2, 35.78], [-5.35, 2.92, 35.78], [-6.59, -6.0, 33.77], [-4.51, -7.27, 33.79], [-6.1, 1.7, 33.79], [-8.17, 2.98, 33.79], [-4.62, 1.77, 31.81], [-6.68, 3.05, 31.81], [-0.64, -3.35, 31.78], [-6.85, 0.5, 31.79], [-7.44, 1.83, 29.75], [-5.34, 0.56, 29.75], [-5.2, 3.11, 29.8], [-7.28, 4.41, 29.86], [-4.31, -6.93, 27.84], [-6.46, -5.84, 27.85], [-7.95, 3.27, 27.85], [-6.05, 1.86, 27.84]], "largest_force_eV_per_A": 0.069}, "run_times": ["structure search with the learned potential PET-MAD and D3 (240 atoms): 758 s on 16 vCPUs (AMD EPYC).", "r²SCAN+rVV10 potentials and edges of a bulk crystal in our DFT code (12 atoms): 5 s on 16 vCPUs (AMD EPYC).", "HSE06 band edges of a bulk crystal in our DFT code (12 atoms): 36 s on 16 vCPUs (AMD EPYC).", "r²SCAN+rVV10 relaxation of a slab in our DFT code, 3 runs (96 to 240 atoms): 136 to 2,220 s each on 16 vCPUs (Intel Xeon).", "r²SCAN+rVV10 single point of a slab in our DFT code (240 atoms): 363 s on 60 vCPUs (AMD EPYC).", "r²SCAN+rVV10 single point of a slab in our DFT code, 2 runs (96 to 144 atoms): 198 to 237 s each on 16 vCPUs (AMD EPYC, Intel Xeon)."]}